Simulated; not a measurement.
{"formula": "Ag2RuO4", "space_group": "C2/m", "property": "Bader charges", "method": {"name": "r²SCAN, with Bader's analysis of the density", "program": "our DFT code", "known_error": "In our tests on over 100 crystals, our DFT code's and VASP's mean charges of an element differed by 0.01 e in the median, and by about 0.3 e at most, in perchlorates, where our DFT code's match a calculation with all the electrons."}, "notes": ["Sites are numbered by element in the order of the structure's list, and are given only where an element's atoms differ by 0.05 e or more.", "A Bader charge is not an oxidation state: in a salt it's usually smaller, and in an alloy it also counts how the atoms share the space.", "Our own script averages the atoms' charges, and gives any maximum of the density on a bond between two like atoms of a non-metal or metalloid to those atoms.", "Electrons between the atoms, as in an electride, count as an atom's unless the density has a maximum there.", "The remaining notes are on the crystal's structure and ground state.", "r²SCAN puts Cu's and Ag's filled d levels too high, so such a compound's gap is typically 0.8 to 1.5 eV too narrow, and can close."], "values": {"mean_charges_e": {"Ag": 0.75, "Ru": 2.13, "O": -0.91}, "charges_of_unlike_sites_e": {"O1": -0.87, "O2": -0.94}, "mean_basin_volumes_Å3": {"Ag": 16.6, "Ru": 9.9, "O": 11.3}}, "structure": {"cell": {"a": 12.192, "b": 3.055, "c": 5.128, "beta": 112.44}, "sites": [["Ag", "4i", 0.3072, 0, 0.3383], ["Ru", "2a", 0, 0, 0], ["O", "4i", 0.1439, 0, 0.9707], ["O", "4i", 0.4486, 0, 0.7349]], "relaxed_in": "r²SCAN", "starting_structure": "a guess, made by putting other elements into another crystal's structure, and relaxing or resizing it with learned potentials"}, "ground_state": {"method": "r²SCAN", "program": "our DFT code", "energy_above_hull_meV_per_atom": 20, "magnetic_order": "none"}, "run_times": {"this_property": ["Our DFT code, r²SCAN single point with Bader charges (7 atoms, 1,080 k-points): 9 s on 16 vCPUs (AMD EPYC)."]}}